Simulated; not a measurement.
{"material": "P4/mmm TiAlN₂(001) [rock salt (100)] on P-4m2 AlInP₂(100) [zincblende (110)]", "family": "metals on semiconductors and insulators", "design": {"substrate": "AlInP2", "film": "TiAlN2", "fit": 1}, "method": "One abrupt interface between two stoichiometric slabs in vacuum, at 0 K, with the film strained to the substrate. Indices are on the axes of each space group's standard setting. Each crystal was relaxed beforehand in r²SCAN+rVV10 in VASP. The learned potential PET-MAD ranked its faces and endings, and with D3 chose the arrangement, and but for magnetic metals and some other magnets set the film's thinning and inner displacements and each slab's far face, which DFT holds as they are. r²SCAN+rVV10 in our DFT code (PAW, 480 eV, dipole correction) relaxed up to 6 Å on each side of the interface, and the same atoms of each slab alone, for up to three pairs of endings. The values are those of the pair with the highest work of separation less the cost of its two cuts, which is the potential's less what the bare slabs gain in DFT. Band edges are those of the unstrained bulk crystals in HSE06, plus any spin–orbit shift from r²SCAN in VASP, lined up by the atoms' potentials in each slab's middle, and followed to the interface along any field there.", "check_against_measurements": {"summary": "The barriers were compared with published measurements on 249 pairs, whatever face was measured and with a pair's two barriers related by its measured gap, and were 0.45 eV off for electrons and 0.53 for holes (root mean square), with the largest misses on wide gaps. Their differences between two substrates under one metal beat predicting none, though for electrons only narrowly without the gaps of over 5 eV, but those between two metals on one substrate didn't: they were 0.44 eV off against 0.38, though 70% of those measured at 0.2 eV or more had the right sign. The works were compared with those of 62 pairs, mostly from liquid drops on ceramics or glass and then raised by 28% (the median by which the solid metals' calculated surface energies exceed their liquids' measured surface tensions), and were 0.76 J/m² too high on average, most of all on nitrides, SiC and diamond, and their differences were worse than predicting none (1.04 against 0.54 J/m²). The dipole is unchecked. Where two metals' barriers were calculated to differ by 0.65 eV or more, the measured difference was typically a third of that, so a ranking of metals is the calculation's, and may not hold in real contacts. The 25 electron barriers that were calculated at 0.6 eV or less, with 1.5 eV or more for holes, were 0.5 eV too low on average. About a fifth of the library was added after this comparison: most of its magnets, ordered alloys and semimetals, every crystal of over 24 atoms, and those with Pr, Nd or a noble gas. Eleven electron barriers with those metals, seven of them Cr's, were then 0.77 eV off, or 0.43 without Cr on BN, which was 2.2 eV too low. Three more were stopped unfinished.", "properties": {"electron barrier": {"bar": "missed, with an error in a change of substrate of 0.63 eV, against a bar of 0.40 and 1.31 for predicting no change", "least_change_taken_as_resolved": "0.65 eV"}, "hole barrier": {"bar": "missed, with an error in a change of substrate of 0.80 eV, against a bar of 0.40 and 1.71 for predicting no change", "least_change_taken_as_resolved": "0.8 eV"}}, "failed": {"a barrier's change between two metals on one substrate": "an error of 0.44 eV, against a bar of 0.40 and 0.38 for predicting no change", "work of separation": "an error in a change of 1.04 J/m², against a bar of 0.45 and 0.54 for predicting no change"}}, "known_limit": "Against measurements of liquid metals on crystals with a gap, this method's works of separation did worse than predicting no change. They are those of ideal, clean faces, and can be many times the measured ones, above all on diamond, SiC and nitrides.", "warnings": ["Under this face, AlInP₂'s ordered cell has planes with unlike shares of In and Al, where a random alloy's are alike. So its bare levels and the values belong to this ordering and ending, and needn't be the alloy's.", "Under this face, TiAlN₂'s ordered cell has planes with unlike shares of Al and Ti, where a random alloy's are alike. So its bare levels and the values belong to this ordering and ending, and needn't be the alloy's.", "AlInP₂ is a small ordered cell, which stands for a crystal whose mixed atoms are usually disordered. Its gap and band edges may differ from a random one's by a few tenths of an eV.", "TiAlN₂ is a small ordered cell, which stands for a crystal whose mixed atoms are usually disordered.", "Nothing tests how far the two crystals would react in time, or whether this interface could be grown. Other faces, endings or oxygen contents can give very different values."], "substrate": {"formula": "AlInP2", "space_group": "P-4m2", "lattice_lengths_A": [4.0, 4.0, 5.688], "face": "(100)", "cells_in_the_ending": 1, "outer_planes_before_relaxing": "InP, AlP at 2.0 Å", "on_the_relaxed_bare_face": "each element's outermost atom lies at a depth of 0.0 Å for P, 0.6 Å for In and 2.1 Å for Al", "hse06_gap_eV": 2.19, "r2scan_rvv10_gap_without_spin_orbit_coupling_eV": 1.84, "spin_orbit_coupling_included": true, "bare_ionisation_energy_eV": 5.78, "bare_electron_affinity_eV": 3.59}, "film": {"formula": "TiAlN2", "space_group": "P4/mmm", "lattice_lengths_A": [2.923, 2.923, 4.207], "face": "(001)", "cells_in_the_ending": 1, "outer_planes_before_relaxing": "TiN, AlN at 2.1 Å", "on_the_relaxed_bare_face": "each element's outermost atom lies at a depth of 0.0 Å for N, 0.0 Å for Ti and 2.1 Å for Al", "note": "The lattice lengths are the unstrained crystal's, and the bare levels the strained film's.", "bare_work_function_eV": 1.69}, "fit": "8 cells of TiAlN₂(001) on 3 of AlInP₂(100), with [100] along [001], in 68.2 Å² and 156 atoms; the film is strained by +2.6% and −2.7% in the plane and +0.3% along its normal", "values": {"electron_barrier_eV": 0.87, "hole_barrier_eV": 1.31, "work_of_separation_J_per_m2": 1.38, "shortest_distance_across_A": 2.6, "interface_dipole_eV": -2.78}, "standard_errors": {}, "definitions": {"electron_barrier_eV": "The substrate's conduction edge less the Fermi level.", "hole_barrier_eV": "The Fermi level less the substrate's valence edge.", "work_of_separation_J_per_m2": "The energy to part the interface into two relaxed slabs, with the film still strained.", "shortest_distance_across_A": "The shortest distance between an atom of the substrate and one of the film.", "interface_dipole_eV": "How far joining raises the film's levels against the substrate's, from where a common vacuum level puts them."}, "search": ["the learned potential PET-MAD, with D3's dispersion, relaxed 32 placings of 4 pairs of endings, and has a work of separation of 1.25 J/m² for this one", "AlInP₂ ends, before relaxing and in one cell of its face, in InP, AlP at 2.0 Å", "TiAlN₂ ends, before relaxing and in one cell of its face, in TiN, AlN at 2.1 Å", "AlInP₂'s indices are on its ordered cell's axes, and its (100) is the (110) face of its parent zincblende", "TiAlN₂'s indices are on its ordered cell's axes, and its (001) is the (100) face of its parent rock salt"], "other_endings": ["in the same DFT with AlInP₂ ending in AlP, InP at 2.0 Å, which ranks 0.18 J/m² behind: electron barrier 0.54 eV, hole barrier 1.65 eV, dipole −2.61 eV and work of separation 1.20 J/m², with a bare ionisation energy of 5.94 eV for AlInP₂ and Ti–P nearest across (its joined cell's furthest atom, of Al, moved 0.59 Å)", "in the same DFT with TiAlN₂ ending in AlN, TiN at 2.1 Å, which ranks 0.46 J/m² behind: electron barrier 0.46 eV, hole barrier 1.72 eV, dipole −1.42 eV and work of separation 0.92 J/m², with a bare work function of 2.63 eV for TiAlN₂ and Al–P nearest across (its joined cell's furthest atom, of In, moved 0.46 Å)"], "bonding": "shortest distance across 2.60 Å (Ti–P, the film's atom first); contacts within 1.17 times their covalent radii and 0.7 Å of both atoms' shortest: Ti–P 5.9 per nm² at 2.60–2.69 Å, Ti–In 5.9 per nm² at 2.86–3.06 Å", "structure": {"cell_A": [[0.0, 5.688, 0.0], [-11.999, 0.0, 0.0], [0.0, 0.0, 44.8]], "symbols": "Al P In P Al P In P Al P In P Al P In P Al P In P Al P In P Al P In P Al P In P Al P In P Al P In P Al P In P Al P In P Al P In P Al P In P Al P In P Al N Ti N Al N Ti N Al N Ti N Al N Ti N Al N Ti N Al N Ti N Al N Ti N Al N Ti N Al N Ti N Al N Ti N Al N Ti N Al N Ti N Al N Ti N Al N Ti N Al N Ti N Al N Ti N Al N Ti N Al N Ti N Al N Ti N Al N Ti N Al N Ti N Al N Ti N Al N Ti N Al N Ti N", "substrate_atoms": 60, "positions_from_the_learned_potential_A": [[-6.0, 2.47, 7.36], [-8.0, 1.45, 6.68], [-8.0, 0.02, 8.81], [-6.0, 4.16, 8.98], [-6.0, 2.83, 10.95], [-8.0, 1.53, 10.9], [-8.0, 0.0, 12.92], [-6.0, 4.14, 12.92], [-6.0, 2.84, 14.92], [-8.0, 1.55, 14.92], [-8.0, 0.0, 16.92], [-6.0, 4.14, 16.92], [-6.0, 2.84, 18.92], [-8.0, 1.55, 18.92], [-8.0, 0.0, 20.9], [-6.0, 4.12, 20.94], [-5.95, 2.84, 22.95], [-8.0, 1.61, 22.91], [-8.0, 5.37, 24.49], [-5.93, 4.1, 24.96], [-2.0, 2.47, 7.36], [-4.0, 1.45, 6.68], [-4.0, 0.02, 8.81], [-2.0, 4.16, 8.98], [-2.0, 2.83, 10.95], [-4.0, 1.53, 10.9], [-4.0, 0.0, 12.92], [-2.0, 4.14, 12.92], [-2.0, 2.84, 14.92], [-4.0, 1.55, 14.92], [-4.0, 0.0, 16.92], [-2.0, 4.14, 16.92], [-2.0, 2.84, 18.92], [-4.0, 1.55, 18.92], [-3.99, 5.66, 20.9], [-2.0, 4.11, 20.94], [-2.0, 2.81, 22.95], [-3.99, 1.51, 22.89], [-3.86, 0.09, 24.98], [-1.99, 3.89, 25.02], [-10.0, 2.47, 7.36], [-0.0, 1.45, 6.68], [-12.0, 0.02, 8.81], [-10.0, 4.16, 8.98], [-10.0, 2.83, 10.95], [-12.0, 1.53, 10.9], [0.0, 0.0, 12.92], [-10.0, 4.14, 12.92], [-10.0, 2.84, 14.92], [0.0, 1.55, 14.92], [0.0, 0.0, 16.92], [-10.0, 4.14, 16.92], [-10.0, 2.84, 18.92], [0.0, 1.55, 18.92], [-0.01, 5.66, 20.9], [-9.99, 4.13, 20.93], [-10.05, 2.84, 22.95], [-0.01, 1.52, 22.88], [-0.14, 0.1, 24.98], [-10.09, 4.11, 24.95], [-2.04, 2.39, 38.03], [-0.54, 3.81, 38.12], [-0.54, 3.81, 35.96], [-2.04, 2.39, 35.95], [-2.04, 2.39, 33.88], [-0.54, 3.81, 33.88], [-0.54, 3.81, 31.79], [-2.04, 2.39, 31.82], [-2.04, 2.41, 29.72], [-0.54, 3.81, 29.73], [-0.58, 3.84, 27.47], [-2.04, 2.38, 27.76], [-11.04, 2.39, 38.03], [-9.54, 3.81, 38.12], [-9.54, 3.81, 35.96], [-11.04, 2.39, 35.95], [-11.04, 2.39, 33.88], [-9.54, 3.81, 33.88], [-9.53, 3.81, 31.78], [-11.03, 2.39, 31.81], [-11.06, 2.41, 29.69], [-9.53, 3.8, 29.72], [-9.58, 3.8, 27.53], [-11.06, 2.39, 27.7], [-8.04, 2.39, 38.03], [-6.54, 3.81, 38.12], [-6.54, 3.81, 35.96], [-8.04, 2.39, 35.95], [-8.04, 2.39, 33.88], [-6.54, 3.81, 33.88], [-6.54, 3.81, 31.78], [-8.04, 2.39, 31.81], [-8.04, 2.41, 29.67], [-6.55, 3.8, 29.72], [-6.51, 3.8, 27.53], [-8.04, 2.38, 27.65], [-5.04, 2.39, 38.03], [-3.54, 3.81, 38.12], [-3.54, 3.81, 35.96], [-5.04, 2.39, 35.95], [-5.04, 2.39, 33.88], [-3.54, 3.81, 33.88], [-3.54, 3.81, 31.79], [-5.04, 2.39, 31.81], [-5.02, 2.41, 29.69], [-3.54, 3.81, 29.73], [-3.51, 3.84, 27.47], [-5.02, 2.39, 27.7], [-2.04, 5.23, 38.03], [-0.54, 0.97, 38.12], [-0.54, 0.97, 35.96], [-2.04, 5.23, 35.95], [-2.04, 5.23, 33.88], [-0.54, 0.97, 33.88], [-0.54, 0.97, 31.79], [-2.04, 5.23, 31.82], [-2.04, 5.22, 29.72], [-0.53, 0.97, 29.76], [-0.54, 0.99, 27.68], [-2.04, 5.25, 27.8], [-11.04, 5.23, 38.03], [-9.54, 0.97, 38.12], [-9.54, 0.97, 35.96], [-11.04, 5.23, 35.95], [-11.04, 5.23, 33.88], [-9.54, 0.97, 33.88], [-9.53, 0.97, 31.78], [-11.03, 5.23, 31.81], [-11.06, 5.21, 29.72], [-9.53, 0.97, 29.71], [-9.55, 0.95, 27.69], [-11.03, 5.22, 27.78], [-8.04, 5.23, 38.03], [-6.54, 0.97, 38.12], [-6.54, 0.97, 35.96], [-8.04, 5.23, 35.95], [-8.04, 5.23, 33.88], [-6.54, 0.97, 33.88], [-6.54, 0.97, 31.78], [-8.04, 5.23, 31.8], [-8.04, 5.2, 29.68], [-6.55, 0.97, 29.71], [-6.53, 0.95, 27.69], [-8.04, 5.23, 27.66], [-5.04, 5.23, 38.03], [-3.54, 0.97, 38.12], [-3.54, 0.97, 35.96], [-5.04, 5.23, 35.95], [-5.04, 5.23, 33.88], [-3.54, 0.97, 33.88], [-3.54, 0.97, 31.79], [-5.04, 5.23, 31.81], [-5.02, 5.21, 29.72], [-3.55, 0.97, 29.76], [-3.54, 0.99, 27.69], [-5.05, 5.23, 27.79]], "relaxed_positions_A": [[-6.0, 2.47, 7.36], [-8.0, 1.45, 6.68], [-8.0, 0.02, 8.81], [-6.0, 4.16, 8.98], [-6.0, 2.83, 10.95], [-8.0, 1.53, 10.9], [-8.0, 0.0, 12.92], [-6.0, 4.14, 12.92], [-6.0, 2.84, 14.92], [-8.0, 1.55, 14.92], [-8.0, 0.0, 16.92], [-6.0, 4.14, 16.92], [-6.0, 2.84, 18.92], [-8.0, 1.55, 18.92], [-8.0, 0.01, 20.93], [-6.02, 4.12, 20.94], [-5.95, 2.84, 22.97], [-8.01, 1.61, 22.97], [-8.01, 5.32, 24.48], [-5.89, 4.11, 24.98], [-2.0, 2.47, 7.36], [-4.0, 1.45, 6.68], [-4.0, 0.02, 8.81], [-2.0, 4.16, 8.98], [-2.0, 2.83, 10.95], [-4.0, 1.53, 10.9], [-4.0, 0.0, 12.92], [-2.0, 4.14, 12.92], [-2.0, 2.84, 14.92], [-4.0, 1.55, 14.92], [-4.0, 0.0, 16.92], [-2.0, 4.14, 16.92], [-2.0, 2.84, 18.92], [-4.0, 1.55, 18.92], [-4.01, 5.65, 20.89], [-2.0, 4.12, 20.93], [-2.01, 2.8, 22.94], [-3.99, 1.51, 22.87], [-3.82, 0.09, 24.95], [-2.01, 3.81, 25.06], [-10.0, 2.47, 7.36], [-0.0, 1.45, 6.68], [-12.0, 0.02, 8.81], [-10.0, 4.16, 8.98], [-10.0, 2.83, 10.95], [-12.0, 1.53, 10.9], [0.0, 0.0, 12.92], [-10.0, 4.14, 12.92], [-10.0, 2.84, 14.92], [0.0, 1.55, 14.92], [0.0, 0.0, 16.92], [-10.0, 4.14, 16.92], [-10.0, 2.84, 18.92], [0.0, 1.55, 18.92], [-0.0, 5.65, 20.9], [-9.99, 4.12, 20.94], [-10.07, 2.84, 22.97], [-0.02, 1.51, 22.88], [-0.21, 0.09, 24.95], [-10.13, 4.12, 24.97], [-2.03, 2.43, 38.08], [-0.54, 3.85, 38.17], [-0.53, 3.85, 36.01], [-2.03, 2.42, 36.0], [-2.03, 2.42, 33.93], [-0.53, 3.85, 33.93], [-0.53, 3.84, 31.84], [-2.03, 2.42, 31.86], [-2.03, 2.46, 29.71], [-0.53, 3.85, 29.76], [-0.58, 3.9, 27.34], [-2.03, 2.44, 27.77], [-11.03, 2.43, 38.08], [-9.54, 3.85, 38.17], [-9.53, 3.85, 36.01], [-11.03, 2.42, 36.0], [-11.03, 2.42, 33.93], [-9.53, 3.85, 33.93], [-9.53, 3.84, 31.81], [-11.03, 2.43, 31.85], [-11.07, 2.46, 29.69], [-9.52, 3.84, 29.73], [-9.57, 3.85, 27.5], [-11.06, 2.43, 27.69], [-8.03, 2.43, 38.08], [-6.54, 3.85, 38.17], [-6.53, 3.85, 36.01], [-8.03, 2.42, 36.0], [-8.03, 2.42, 33.93], [-6.53, 3.85, 33.93], [-6.53, 3.84, 31.81], [-8.03, 2.43, 31.85], [-8.03, 2.46, 29.69], [-6.54, 3.84, 29.73], [-6.49, 3.85, 27.5], [-8.03, 2.43, 27.66], [-5.03, 2.43, 38.08], [-3.54, 3.85, 38.17], [-3.53, 3.85, 36.01], [-5.03, 2.42, 36.0], [-5.03, 2.42, 33.93], [-3.53, 3.85, 33.93], [-3.53, 3.84, 31.84], [-5.03, 2.43, 31.85], [-4.99, 2.46, 29.69], [-3.53, 3.85, 29.76], [-3.48, 3.9, 27.32], [-5.0, 2.43, 27.69], [-2.03, 5.27, 38.08], [-0.54, 1.0, 38.17], [-0.53, 1.0, 36.01], [-2.03, 5.27, 36.0], [-2.03, 5.27, 33.93], [-0.53, 1.0, 33.93], [-0.53, 1.0, 31.83], [-2.03, 5.27, 31.85], [-2.03, 5.25, 29.71], [-0.53, 1.01, 29.77], [-0.53, 1.03, 27.63], [-2.03, 5.28, 27.79], [-11.03, 5.27, 38.08], [-9.54, 1.0, 38.17], [-9.53, 1.0, 36.01], [-11.03, 5.27, 36.0], [-11.03, 5.27, 33.93], [-9.53, 1.0, 33.93], [-9.53, 1.01, 31.81], [-11.03, 5.27, 31.84], [-11.07, 5.24, 29.72], [-9.51, 1.01, 29.73], [-9.54, 1.0, 27.72], [-11.03, 5.27, 27.8], [-8.03, 5.27, 38.08], [-6.54, 1.0, 38.17], [-6.53, 1.0, 36.01], [-8.03, 5.27, 36.0], [-8.03, 5.27, 33.93], [-6.53, 1.0, 33.93], [-6.54, 1.01, 31.81], [-8.03, 5.27, 31.84], [-8.03, 5.24, 29.7], [-6.55, 1.01, 29.73], [-6.52, 1.0, 27.72], [-8.03, 5.29, 27.65], [-5.03, 5.27, 38.08], [-3.54, 1.0, 38.17], [-3.53, 1.0, 36.01], [-5.03, 5.27, 36.0], [-5.03, 5.27, 33.93], [-3.53, 1.0, 33.93], [-3.53, 1.0, 31.83], [-5.03, 5.27, 31.84], [-4.99, 5.24, 29.72], [-3.54, 1.01, 29.77], [-3.53, 1.03, 27.63], [-5.03, 5.27, 27.8]], "largest_force_eV_per_A": 0.036}, "run_times": ["structure search with the learned potential PET-MAD and D3 (156 atoms): 266 s on 16 vCPUs (AMD EPYC).", "r²SCAN+rVV10 potentials and edges of a bulk crystal in our DFT code (4 atoms): 5 s on 16 vCPUs (AMD EPYC).", "HSE06 band edges of a bulk crystal in our DFT code (4 atoms): 7 s on 16 vCPUs (AMD EPYC).", "r²SCAN+rVV10 relaxation of a slab in our DFT code, 7 runs (60 to 156 atoms): 24 to 868 s each on 16 vCPUs (AMD EPYC, Intel Xeon).", "r²SCAN+rVV10 single point of a slab in our DFT code, 7 runs (60 to 156 atoms): 60 to 671 s each on 16 vCPUs (AMD EPYC, Intel Xeon)."]}